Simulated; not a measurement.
{"formula": "BaPtAl", "space_group": "Pnma", "property": "plasma frequency and Fermi velocity", "method": {"name": "r²SCAN", "program": "The DFT code and BoltzTraP2 26.3.1", "known_error": "In our tests on 28 metals, its plasma frequencies missed the measured ones by 13% in the median and were mostly too high, most of all in the magnets Fe and FeSn, at 1.7 and 2.6 times the measured."}, "notes": ["BoltzTraP2 interpolated the bands from 750 irreducible k-points. The sums over the Fermi surface are at 300 K, without spin–orbit coupling. The plasma frequency is Drude's, unscreened. All electrons are taken to have one mean free path λ, which isn't calculated. Correlations that make electrons heavier are left out."], "caution": "The crystal's structure or ground state is in some doubt; see the notes after the results.", "values": {"plasma_frequency_eV": 2.9, "rms_fermi_velocity_1e5_m_per_s": 3.81, "resistivity_times_mean_free_path_1e-16_ohm_m2": 24.0, "lowest_plasma_frequency_eV": 2.39, "highest_plasma_frequency_eV": 3.53, "resistivity_times_mean_free_path_along_best_axis_1e-16_ohm_m2": 17.7, "resistivity_times_mean_free_path_along_worst_axis_1e-16_ohm_m2": 32.8}, "structure": {"cell": {"a": 7.685, "b": 4.227, "c": 10.06}, "sites": [["Ba", "4c", 0.0333, 0.25, 0.1836], ["Pt", "4c", 0.3016, 0.25, 0.9209], ["Al", "4c", 0.1205, 0.25, 0.5321]], "relaxed_in": "r²SCAN", "starting_structure": "a guess, made by putting other elements into a known structure and scaling its cell"}, "ground_state": {"method": "r²SCAN", "program": "dft", "energy_above_hull_meV_per_atom": 87, "magnetic_order": "none"}, "notes_on_the_results": {"notes": ["The plasma frequency is 3.53 eV along b, 2.64 along c and 2.39 along a, with a root mean square of 2.90. On their own k-mesh, these sums have 0.60 states per eV and atom at the Fermi level.", "The resistivity times λ is 17.7 × 10⁻¹⁶ Ω m² along b, 26.3 along c and 32.8 along a, with a harmonic mean of 24.0.", "The remaining notes are on the crystal's structure and ground state.", "The crystal's relaxation moved far from the starting structure.", "The crystal lies 87 meV per atom above another structure of this formula, one built by analogy with a form of BaPtGa, in space group P2_13."]}, "run_times": {"this_property": ["r²SCAN single point with band energies, 7 runs (12 atoms, 144 k-points): from 11 s (bands at 300 k-points) to 53 s (bands at 750 k-points) on 16 vCPUs, summing to 3.0 min.", "BoltzTraP2, band interpolation and Boltzmann transport, 4 runs (12 atoms): from 3 s (10 bands, 54 irreducible k-points) to 5 s (10 bands, 750 irreducible k-points) on 4 vCPUs (Intel Xeon), summing to 14 s.", "Together these used 49 vCPU-minutes."]}}